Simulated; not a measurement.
{"property": "energy of slip along a plane", "host": "Ti", "host_structure": "hcp", "slip": "slip by 1/3[-1 2 -1 0] on (1 0 -1 0)", "condition": "+3% of normal strain", "series": ["The slip by 1/3[-1 2 -1 0] on (1 0 -1 0) in hcp Ti, by normal strain"], "definition": "It's the generalised stacking-fault energy: the excess over the perfect crystal, for each unit of area, as the crystal above a plane slips on that below. Its highest value is the unstable fault energy, and isn't a dislocation's Peierls barrier. On the straight path the atoms and the cell relax only along the normal. Its second half mirrors its first. No atom relaxes along the vector, and the plane keeps its smallest cell, so a lower route may exist. The strain lies along the normal, with the plane's lattice held. Every functional's energy is at r²SCAN's constant normal stress, and counts the work done against that, which is most of the strain's effect, so their agreement on it says little.", "method": "r²SCAN, with plane waves and PAW, in a leaning periodic cell of 16 atoms with no vacuum, and one slip plane in its 21 Å. The learned potential PET-MAD mapped 121 shifts, up to 1.0 Å to either side of the straight path, in the unstrained neutral crystal. It found no route over 4% lower, and r²SCAN's top fell by under 2% when it was shaken and freed sideways. The plane waves faded out smoothly about a cutoff of 360 eV, with Gaussian smearing of 0.2 eV, and energies are taken to zero width. It was relaxed on 16×10×2 k-points, and its energy is on 29×19×4. The DFT code's search for lower electronic states ran on each final structure, and included magnetic ones. PBEsol, RPBE and LDA repeated the highest points as single points on r²SCAN's structures, at 330, 330 and 330 eV. The structures were scaled by 0.989 for PBEsol, 1.011 for RPBE and 0.976 for LDA, which brings the pure host to that functional's own volume. There is no spin–orbit coupling, and no vibration or temperature. Neighbours are listed out to 3.51 Å, or to 1.22 times the nearest one's distance if that is more.", "known_errors": "The energy of slip hasn't been checked against measurements. Cells half as long again moved six curves' tops by 0.3% on average. A search on a wider grid, with about four times the points, found no lower unbroken path for any of 20 curves drawn at random. The effect of strain or of carriers hasn't been checked against measurements.", "doubts": ["Some of these results are doubtful; see the notes after them."], "geometry_r2SCAN": {"vector_in_the_printed_cells_ang": [-2.936, 0.0, 0.0], "its_length_ang": 2.936, "gap_between_the_atomic_planes_ang": 1.689}, "straight_path": {"highest_energy_mJ_per_m2": {"r2SCAN": 230, "PBEsol": 189, "RPBE": 197, "LDA": 165}, "agreement": "The methods agree on the sign. They span 65, or 33% of their mean size.", "its_share_of_the_vector": 0.32, "steepest_slope_r2SCAN_GPa": 3.39, "curve_r2SCAN": {"share_of_the_vector": [0.1, 0.2, 0.3, 0.32, 0.4, 0.5], "energy_mJ_per_m2": [59.1, 144, 225, 230, 188, 128], "restoring_stress_GPa": [2.95, 3.07, 0.88, 0.0, -2.67, 0.0], "expansion_along_the_normal_ang": [0.02, 0.08, 0.15, 0.16, 0.21, 0.24], "largest_moment_muB": [0.0, 0.22, 0.0, 0.0, 0.0, 0.0], "shortest_distance_across_the_plane_ang": ["Ti–Ti 2.90", "Ti–Ti 2.85", "Ti–Ti 2.82", "Ti–Ti 2.81", "Ti–Ti 2.77", "Ti–Ti 2.74"]}, "at_the_highest_point_r2SCAN": {"on_the_coarser_mesh_mJ_per_m2": 230, "nearest_inequivalent_atoms": [{"element": "Ti", "height_ang": -4.49, "neighbours_ang": "2 Ti at 2.845, 4 Ti at 2.916, 2 Ti at 2.936, 2 Ti at 2.964, 2 Ti at 2.986"}, {"element": "Ti", "height_ang": -3.51, "neighbours_ang": "2 Ti at 2.813, 4 Ti at 2.916, 2 Ti at 2.936, 2 Ti at 3.013, 2 Ti at 3.047"}, {"element": "Ti", "height_ang": -1.92, "neighbours_ang": "3 Ti at 2.812, 2 Ti at 2.936, 4 Ti at 2.949, 2 Ti at 2.964"}, {"element": "Ti", "height_ang": -0.84, "neighbours_ang": "1 Ti at 2.810, 2 Ti at 2.936, 4 Ti at 2.949, 2 Ti at 3.015, 2 Ti at 3.047, 2 Ti at 3.492"}], "cell_ang": [[2.936, 0.0, 0.0], [0.0, 4.639, 0.0], [-0.939, 0.0, 21.11]], "atoms_ang": ["Ti 0.000 3.479 0.763", "Ti 1.468 1.160 1.703", "Ti 1.468 3.479 3.381", "Ti 0.000 1.160 4.334", "Ti 0.000 3.479 5.981", "Ti 1.468 1.160 6.965", "Ti 1.468 3.479 8.557", "Ti 0.000 1.160 9.635", "Ti 1.996 3.479 11.316", "Ti 0.528 1.160 12.394", "Ti 0.528 3.479 13.986", "Ti 1.996 1.160 14.969", "Ti 1.996 3.479 16.616", "Ti 0.528 1.160 17.569", "Ti 0.528 3.479 19.247", "Ti 1.996 1.160 20.187"]}}, "perfect_crystal_r2SCAN": {"space_group": "P6_3/mmc (194)", "unstrained_cell_to_which_the_indices_refer": {"a_ang": 2.936, "b_ang": 2.936, "c_ang": 4.639, "alpha": 90.0, "beta": 90.0, "gamma": 120.0}, "bulk_modulus_at_fixed_shape_and_sites_GPa": 117, "stress_xx_yy_zz_GPa_tension_positive": [2.6, 2.2, 5.0], "atoms": [{"element": "Ti", "neighbours_ang": "2 Ti at 2.869, 4 Ti at 2.898, 2 Ti at 2.936, 4 Ti at 3.002"}]}, "notes_on_the_results": {"doubts": ["For 4 of the structures r²SCAN's search found a state with moments on most atoms of an element, of up to 0.6 μB, and up to 1.8 meV an atom lower. The host isn't a magnet, so that was taken as the functional's error, and the state without spin is given. Other structures kept more local moments, so their energies may be too low against these.", "r²SCAN gave atoms moments of up to 0.22 μB, though the host isn't a magnet. It tends to overstate metals' magnetism.", "The straight path has a cusp or a jump between two of its points, so its true top may lie between them."]}, "run_times": ["r²SCAN relaxation of the perfect crystal, in the DFT code (2 atoms): 17 s on 8 vCPUs (AMD EPYC).", "a search of paths of slip on the learned potential PET-MAD (10 atoms): 23 s on 16 vCPUs (AMD EPYC).", "r²SCAN single points of the perfect crystal, in the DFT code (16 atoms): 1,042 s on 8 vCPUs (Intel Xeon).", "r²SCAN relaxations and single points along a slip, in the DFT code, 2 runs (16 atoms): 1,651 to 3,030 s each on 16 vCPUs (AMD EPYC, Intel Xeon).", "r²SCAN relaxations and single points along a slip, in the DFT code, in which at least one calculation stopped for want of memory (16 atoms): 1,139 s on 16 vCPUs (Intel Xeon 6975P-C).", "PBEsol search for the perfect crystal's volume, in the DFT code (2 atoms): 5 s on 8 vCPUs (AMD EPYC).", "PBEsol single points on r²SCAN's structures, in the DFT code (16 atoms): 281 s on 16 vCPUs (AMD EPYC 9755).", "RPBE search for the perfect crystal's volume, in the DFT code (2 atoms): 7 s on 8 vCPUs (AMD EPYC).", "RPBE single points on r²SCAN's structures, in the DFT code (16 atoms): 198 s on 16 vCPUs (AMD EPYC).", "LDA search for the perfect crystal's volume, in the DFT code (2 atoms): 5 s on 8 vCPUs (AMD EPYC).", "LDA single points on r²SCAN's structures, in the DFT code (16 atoms): 155 s on 16 vCPUs (Intel Xeon)."]}